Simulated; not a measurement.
{"formula": "PdAuAl", "space_group": "P-62m", "property": "plasma frequency and Fermi velocity", "method": {"name": "r²SCAN", "program": "Our DFT code and BoltzTraP2 26.3.1", "known_error": "In our tests on 28 metals, its plasma frequencies missed the measured ones by 13% in the median and were mostly too high, most of all in the magnets Fe and FeSn, at 1.7 and 2.6 times the measured."}, "notes": ["BoltzTraP2 interpolated the bands from 154 irreducible k-points. The sums over the Fermi surface are at 300 K, without spin–orbit coupling. The plasma frequency is Drude's, unscreened. All electrons are taken to have one mean free path λ, which isn't calculated. Correlations that make electrons heavier are left out."], "values": {"plasma_frequency_eV": 5.23, "rms_fermi_velocity_1e5_m_per_s": 9.44, "resistivity_times_mean_free_path_1e-16_ohm_m2": 17.5, "lowest_plasma_frequency_eV": 5.04, "highest_plasma_frequency_eV": 5.58, "resistivity_times_mean_free_path_along_best_axis_1e-16_ohm_m2": 14.8, "resistivity_times_mean_free_path_along_worst_axis_1e-16_ohm_m2": 19.3}, "structure": {"cell": {"a": 7.018, "c": 3.252}, "sites": [["Pd", "3f", 0.2796, 0, 0], ["Au", "3g", 0.6189, 0, 0.5], ["Al", "1b", 0, 0, 0.5], ["Al", "2c", "1/3", "2/3", 0]], "relaxed_in": "r²SCAN", "starting_structure": "a guess, made by putting other elements into another crystal's structure, and relaxing or resizing it with learned potentials"}, "ground_state": {"method": "r²SCAN", "program": "our DFT code", "energy_above_hull_meV_per_atom": 0, "magnetic_order": "none"}, "notes_on_the_results": {"notes": ["The plasma frequency is 5.04 eV in the ab plane and 5.58 along c, with a root mean square of 5.23. On their own k-mesh, these sums have 0.18 states per eV and atom at the Fermi level.", "The resistivity times λ is 19.3 × 10⁻¹⁶ Ω m² in the ab plane and 14.8 along c, with a harmonic mean of 17.5.", "The remaining notes are on the crystal's structure and ground state.", "An estimate puts this formula's other structure higher. It rests on a stored DFT result in VASP's r²SCAN, shifted by a fit to the scale of our DFT code's r²SCAN. Only the shift depends on a structure that a learned potential relaxed."]}, "run_times": {"this_property": ["Our DFT code, r²SCAN single point with band energies (9 atoms, 432 k-points, bands at 64 k-points): 22 s on 4 vCPUs (AMD EPYC).", "Our DFT code, r²SCAN single point with band energies, 2 runs (9 atoms, 432 k-points): 11 s (bands at 154 k-points) and 24 s (bands at 320 k-points) on 16 vCPUs (AMD EPYC).", "BoltzTraP2, band interpolation and Boltzmann transport, 2 runs (9 atoms, 4 bands): 12 s (64 irreducible k-points) and 12 s (154 irreducible k-points) on 4 vCPUs (AMD EPYC).", "Together these used 12 vCPU-minutes."]}}